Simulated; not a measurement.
{"material": "Pnma Ca₂GeO₄(101) on I4₁/amd ZrSiO₄(100)", "family": "junctions of semiconductors and insulators", "design": {"substrate": "ZrSiO4", "film": "Ca2GeO4", "fit": 1}, "method": "One abrupt interface between two stoichiometric slabs in vacuum, at 0 K, with the film strained to the substrate. Indices are on the axes of each space group's standard setting. Each crystal was relaxed beforehand in r²SCAN+rVV10 in VASP. The learned potential PET-MAD ranked its faces and endings, and with D3 chose the arrangement, and but for magnetic metals and some other magnets set the film's thinning and inner displacements and each slab's far face, which DFT holds as they are. r²SCAN+rVV10 in our DFT code (PAW, 480 eV, dipole correction) relaxed up to 6 Å on each side of the interface, and the same atoms of each slab alone, for up to three pairs of endings. The values are those of the pair with the highest work of separation less the cost of its two cuts, which is the potential's less what the bare slabs gain in DFT. Band edges are those of the unstrained bulk crystals in HSE06, plus any spin–orbit shift from r²SCAN in VASP, lined up by the atoms' potentials in each slab's middle, and followed to the interface along any field there.", "check_against_measurements": {"summary": "The valence offsets were compared with published measurements on 103 pairs, whatever face was measured, and the conduction offsets on 40, many of them derived from measured gaps. They were 0.91 and 0.93 eV off (root mean square). Half of the valence offsets were within 0.38 eV, but 19 missed by over 1 eV, and the worst by 3.9 eV. Sorted afterwards, those with a face that is said to be made neutral by a partly filled plane, or with a warning of a field, did no better than predicting no change, and those with a gap of over 6 eV were about 1.2 eV off. The work and the dipole are unchecked. About a fifth of the library was added after this comparison: most of its magnets, ordered alloys and semimetals, every crystal of over 24 atoms, and those with Pr, Nd or a noble gas.", "properties": {"valence offset": {"bar": "missed, with a mean error in a change of 0.92 eV, against a bar of 0.35 and 1.76 for predicting no change", "least_change_taken_as_resolved": "0.95 eV"}, "conduction offset": {"bar": "missed, with a mean error in a change of 0.70 eV, against a bar of 0.35 and 1.42 for predicting no change", "least_change_taken_as_resolved": "0.95 eV"}}}, "warnings": ["Only those faces of Ca₂GeO₄ that have small cells were tried, so it may have one of lower energy.", "Nothing tests how far the two crystals would react in time, or whether this interface could be grown. Other faces, endings or oxygen contents can give very different values."], "caution": "Some of these results are doubtful; see the notes after them.", "substrate": {"formula": "ZrSiO4", "space_group": "I4_1/amd", "lattice_lengths_A": [6.605, 6.605, 5.99], "face": "(100)", "cells_in_the_ending": 1, "outer_planes_before_relaxing": "O₂, Zr₂Si₂O₄ at 1.2 Å, O₂ at 2.4 Å", "on_the_relaxed_bare_face": "each element's outermost atom lies at a depth of 0.0 Å for O, 1.1 Å for Si and 1.2 Å for Zr", "hse06_gap_eV": 6.49, "r2scan_rvv10_gap_without_spin_orbit_coupling_eV": 5.27, "spin_orbit_coupling_included": true, "bare_ionisation_energy_eV": 9.0, "bare_electron_affinity_eV": 2.51}, "film": {"formula": "Ca2GeO4", "space_group": "Pnma", "lattice_lengths_A": [11.354, 6.769, 5.237], "face": "(101)", "cells_in_the_ending": 1, "outer_planes_before_relaxing": "Ca₂, O₃ at 0.6 Å, Ca₂O at 1.3 Å, GeO₂ at 1.6 Å (the cut goes through a plane of Ca₄, and leaves it partly filled, with Ca₂)", "on_the_relaxed_bare_face": "each element's outermost atom lies at a depth of 0.0 Å for O, 0.0 Å for Ca and 1.0 Å for Ge", "note": "The lattice lengths are the unstrained crystal's, and the bare levels the strained film's.", "hse06_gap_eV": 5.45, "r2scan_rvv10_gap_without_spin_orbit_coupling_eV": 4.23, "spin_orbit_coupling_included": true, "bare_ionisation_energy_eV": 6.13, "bare_electron_affinity_eV": 0.67}, "fit": "1 cell of Ca₂GeO₄(101) on 2 of ZrSiO₄(100), with [010] along [010], in 79.1 Å² and 256 atoms; the film is strained by −2.4% and −4.2% in the plane and +2.5% along its normal", "values": {"valence_offset_eV": 0.47, "conduction_offset_eV": -0.57, "work_of_separation_J_per_m2": 1.54, "shortest_distance_across_A": 2.05, "interface_dipole_eV": -2.41, "alignment": "straddling (type I), with the lower conduction edge in Ca₂GeO₄ and the higher valence edge in Ca₂GeO₄"}, "standard_errors": {}, "definitions": {"valence_offset_eV": "The film's valence edge less the substrate's.", "conduction_offset_eV": "The film's conduction edge less the substrate's.", "work_of_separation_J_per_m2": "The energy to part the interface into two relaxed slabs, with the film still strained.", "shortest_distance_across_A": "The shortest distance between an atom of the substrate and one of the film.", "interface_dipole_eV": "How far joining raises the film's levels against the substrate's, from where a common vacuum level puts them."}, "search": ["the learned potential PET-MAD, with D3's dispersion, relaxed 32 placings, and has a work of separation of 1.60 J/m² for this one", "ZrSiO₄ ends, before relaxing and in one cell of its face, in O₂, Zr₂Si₂O₄ at 1.2 Å, O₂ at 2.4 Å", "Ca₂GeO₄ ends, before relaxing and in one cell of its face, in Ca₂, O₃ at 0.6 Å, Ca₂O at 1.3 Å, GeO₂ at 1.6 Å (the cut goes through a plane of Ca₄, and leaves it partly filled, with Ca₂)"], "other_endings": [], "bonding": "shortest distance across 2.05 Å (O–Zr, the film's atom first); contacts within 1.17 times their covalent radii and 0.7 Å of both atoms' shortest: O–Zr 5.1 per nm² at 2.05–2.39 Å, Ca–O 12.6 per nm² at 2.16–2.75 Å, Ca–Si 3.8 per nm² at 2.86–3.23 Å", "structure": {"cell_A": [[0.0, 6.605, 0.0], [-11.979, 0.0, 0.0], [0.0, 0.0, 51.84]], "symbols": "O O Zr Zr Si Si O O O O O O O O Zr Zr Si Si O O O O O O O O Zr Zr Si Si O O O O O O O O Zr Zr Si Si O O O O O O O O Zr Zr Si Si O O O O O O O O Zr Zr Si Si O O O O O O O O Zr Zr Si Si O O O O O O O O Zr Zr Si Si O O O O O O O O Zr Zr Si Si O O O O O O O O Zr Zr Si Si O O O O O O O O Zr Zr Si Si O O O O O O O O Zr Zr Si Si O O O O O O Ca Ca O O O O Ca Ca O O Ge O O Ge Ge O O Ge O O Ca Ca O O O O Ca Ca Ca Ca O O O O Ca Ca O O Ge O O Ge Ge O O Ge O O Ca Ca O O O O Ca Ca Ca Ca O O O O Ca Ca O O Ge O O Ge Ge O O Ge O O Ca Ca O O O O Ca Ca Ca Ca O O O O Ca Ca O O Ge O O Ge Ge O O Ge O O Ca Ca O O O O Ca Ca", "substrate_atoms": 144, "positions_from_the_learned_potential_A": [[-1.24, 3.3, 6.72], [-0.26, 6.6, 6.72], [-4.56, 6.6, 7.94], [-2.92, 3.3, 7.94], [-6.02, 3.3, 7.78], [-1.47, 6.6, 7.78], [-4.88, 2.11, 7.76], [-2.6, 1.19, 7.76], [-4.88, 4.49, 7.76], [-2.6, 5.41, 7.76], [-0.49, 6.6, 9.13], [-1.01, 3.3, 9.13], [-4.09, 6.6, 9.98], [-3.4, 3.3, 9.98], [-1.48, 3.3, 11.19], [-6.01, 6.61, 11.19], [-3.0, 6.6, 11.19], [-4.48, 3.3, 11.19], [-1.93, 5.38, 11.2], [-5.55, 4.52, 11.2], [-1.93, 1.22, 11.2], [-5.55, 2.08, 11.2], [-3.42, 3.3, 12.41], [-4.07, 0.0, 12.41], [-1.07, 3.3, 13.28], [-0.42, 0.0, 13.28], [-4.49, 0.0, 14.5], [-2.99, 3.3, 14.5], [-5.99, 3.3, 14.5], [-1.5, 0.0, 14.5], [-4.92, 2.08, 14.5], [-2.57, 1.22, 14.5], [-4.92, 4.52, 14.5], [-2.57, 5.39, 14.5], [-0.42, 0.0, 15.71], [-1.07, 3.3, 15.71], [-4.07, 0.0, 16.58], [-3.42, 3.3, 16.58], [-1.5, 3.3, 17.8], [-5.99, 0.0, 17.8], [-2.99, 0.0, 17.8], [-4.49, 3.3, 17.8], [-1.92, 5.39, 17.8], [-5.57, 4.52, 17.8], [-1.92, 1.22, 17.8], [-5.57, 2.08, 17.8], [-3.42, 3.3, 19.02], [-4.07, 0.0, 19.02], [-1.07, 3.3, 19.88], [-0.42, 0.0, 19.88], [-4.49, 0.0, 21.06], [-3.0, 3.3, 21.09], [-5.99, 3.31, 21.11], [-1.49, 6.6, 21.12], [-4.92, 2.09, 21.1], [-2.56, 1.22, 21.08], [-4.91, 4.52, 21.09], [-2.56, 5.38, 21.09], [-0.46, 6.59, 22.37], [-1.08, 3.27, 22.34], [-4.02, 0.04, 23.08], [-3.41, 3.31, 23.21], [-1.52, 3.22, 24.45], [-6.02, 0.07, 24.42], [-2.99, 6.55, 24.29], [-4.49, 3.4, 24.44], [-1.91, 5.34, 24.51], [-5.6, 4.58, 24.36], [-1.91, 1.15, 24.51], [-5.51, 2.12, 24.54], [-3.4, 3.37, 25.66], [-4.08, 6.44, 25.46], [-7.23, 3.3, 6.72], [-6.25, 6.6, 6.72], [-10.55, 6.6, 7.94], [-8.91, 3.3, 7.94], [-0.03, 3.3, 7.78], [-7.46, 6.6, 7.78], [-10.87, 2.11, 7.76], [-8.59, 1.19, 7.76], [-10.87, 4.49, 7.76], [-8.59, 5.41, 7.76], [-6.48, 6.6, 9.13], [-7.0, 3.3, 9.13], [-10.08, 6.6, 9.98], [-9.39, 3.3, 9.98], [-7.47, 3.3, 11.19], [-0.02, 6.61, 11.19], [-8.99, 6.6, 11.19], [-10.47, 3.3, 11.19], [-7.92, 5.38, 11.2], [-11.54, 4.52, 11.2], [-7.92, 1.22, 11.2], [-11.54, 2.08, 11.2], [-9.41, 3.3, 12.41], [-10.06, 0.0, 12.41], [-7.06, 3.3, 13.28], [-6.41, 0.0, 13.28], [-10.48, 0.0, 14.5], [-8.98, 3.3, 14.5], [0.0, 3.3, 14.5], [-7.49, 0.0, 14.5], [-10.91, 2.08, 14.5], [-8.56, 1.22, 14.5], [-10.91, 4.52, 14.5], [-8.56, 5.39, 14.5], [-6.41, 0.0, 15.71], [-7.06, 3.3, 15.71], [-10.06, 0.0, 16.58], [-9.41, 3.3, 16.58], [-7.49, 3.3, 17.8], [0.0, 0.0, 17.8], [-8.98, 0.0, 17.8], [-10.48, 3.3, 17.8], [-7.91, 5.39, 17.8], [-11.56, 4.52, 17.8], [-7.91, 1.22, 17.8], [-11.56, 2.08, 17.8], [-9.41, 3.3, 19.02], [-10.06, 0.0, 19.02], [-7.06, 3.3, 19.88], [-6.41, 0.0, 19.88], [-10.5, 6.6, 21.09], [-8.97, 3.31, 21.06], [-0.01, 3.29, 21.1], [-7.48, 0.01, 21.11], [-10.91, 2.08, 21.11], [-8.56, 1.22, 21.11], [-10.93, 4.52, 21.08], [-8.56, 5.4, 21.09], [-6.41, 6.6, 22.34], [-7.05, 3.34, 22.33], [-10.08, 6.53, 23.17], [-9.43, 3.4, 23.08], [-7.53, 3.36, 24.45], [-11.94, 6.51, 24.53], [-8.99, 0.1, 24.35], [-10.5, 3.31, 24.26], [-7.91, 5.5, 24.58], [-11.62, 4.47, 24.37], [-7.92, 1.3, 24.18], [-11.55, 2.05, 24.41], [-9.47, 3.26, 25.48], [-10.01, 0.14, 25.6], [-8.04, 4.59, 45.03], [-0.85, 3.26, 45.12], [-11.53, 0.78, 44.9], [-10.83, 4.42, 44.95], [-6.34, 5.83, 44.72], [-6.72, 2.78, 44.46], [-10.3, 2.29, 43.83], [-4.57, 2.46, 43.93], [-2.31, 2.35, 43.78], [-1.35, 5.18, 44.14], [-11.68, 5.82, 44.12], [-8.62, 1.04, 43.18], [-8.74, 3.81, 43.07], [-5.57, 5.78, 43.2], [-7.6, 2.44, 42.96], [-4.52, 0.55, 42.81], [-4.5, 4.4, 42.85], [-1.59, 2.43, 42.2], [-11.79, 2.52, 42.27], [-11.18, 5.87, 42.38], [-8.8, 5.79, 41.92], [-2.65, 5.73, 42.26], [-6.59, 5.75, 41.74], [-6.77, 2.45, 41.44], [-1.84, 1.03, 41.18], [-1.9, 3.83, 41.17], [-5.44, 4.13, 40.63], [-11.56, 4.17, 40.69], [-11.55, 0.81, 40.65], [-5.45, 0.79, 40.61], [-9.28, 0.55, 40.05], [-9.28, 4.4, 40.05], [-4.04, 5.77, 39.92], [-4.44, 2.48, 39.45], [-8.3, 2.48, 39.31], [-2.23, 2.48, 39.24], [-11.86, 2.46, 39.03], [-11.39, 5.76, 39.03], [-9.61, 5.78, 39.0], [-6.56, 1.08, 38.47], [-6.55, 3.87, 38.47], [-3.35, 5.78, 38.34], [-5.55, 2.47, 38.06], [-2.34, 0.57, 37.93], [-2.36, 4.38, 37.93], [-11.27, 2.47, 37.39], [-9.49, 2.49, 37.37], [-9.02, 5.79, 37.37], [-6.67, 5.77, 37.16], [-0.6, 5.78, 37.09], [-4.46, 5.77, 36.95], [-4.85, 2.48, 36.47], [-11.64, 1.11, 36.34], [-11.63, 3.84, 36.33], [-3.4, 4.13, 35.76], [-9.39, 4.13, 35.76], [-9.39, 0.82, 35.76], [-3.4, 0.82, 35.76], [-7.13, 0.54, 35.18], [-7.15, 4.41, 35.19], [-1.95, 5.77, 35.05], [-2.34, 2.48, 34.57], [-6.2, 2.48, 34.43], [-0.13, 2.48, 34.36], [-9.76, 2.46, 34.15], [-9.29, 5.76, 34.15], [-7.51, 5.78, 34.13], [-4.45, 1.08, 33.59], [-4.44, 3.87, 33.59], [-1.24, 5.78, 33.46], [-3.45, 2.47, 33.19], [-0.24, 0.57, 33.06], [-0.25, 4.38, 33.05], [-9.16, 2.47, 32.52], [-7.39, 2.49, 32.49], [-6.92, 5.79, 32.49], [-4.57, 5.77, 32.28], [-10.48, 5.78, 32.21], [-2.36, 5.77, 32.07], [-2.62, 2.44, 31.66], [-9.58, 1.12, 31.49], [-9.55, 3.85, 31.47], [-1.21, 4.11, 30.88], [-7.27, 4.08, 30.82], [-7.35, 0.78, 30.81], [-1.36, 0.73, 30.71], [-5.1, 0.57, 30.47], [-5.06, 4.46, 30.5], [-0.02, 5.74, 29.84], [-0.25, 2.4, 29.49], [-4.11, 2.55, 29.9], [-10.02, 2.51, 29.62], [-7.83, 2.36, 29.09], [-7.13, 5.71, 29.26], [-5.34, 5.79, 29.36], [-2.49, 1.2, 28.51], [-2.42, 3.94, 28.89], [-11.22, 5.8, 28.24], [-1.48, 2.6, 28.25], [-10.04, 0.52, 28.32], [-10.29, 4.31, 28.04], [-6.89, 2.27, 27.59], [-5.32, 2.69, 28.14], [-4.47, 5.95, 27.93], [-2.59, 5.25, 27.09], [-8.32, 5.56, 27.29], [-0.32, 6.26, 26.81], [-0.93, 3.0, 26.62], [-6.79, 0.75, 26.62], [-7.23, 3.59, 26.48], [-4.13, 1.43, 26.93], [-10.76, 2.05, 26.82]], "relaxed_positions_A": [[-1.24, 3.3, 6.72], [-0.26, 6.6, 6.72], [-4.56, 6.6, 7.94], [-2.92, 3.3, 7.94], [-6.02, 3.3, 7.78], [-1.47, 6.6, 7.78], [-4.88, 2.11, 7.76], [-2.6, 1.19, 7.76], [-4.88, 4.49, 7.76], [-2.6, 5.41, 7.76], [-0.49, 6.6, 9.13], [-1.01, 3.3, 9.13], [-4.09, 6.6, 9.98], [-3.4, 3.3, 9.98], [-1.48, 3.3, 11.19], [-6.01, 6.61, 11.19], [-3.0, 6.6, 11.19], [-4.48, 3.3, 11.19], [-1.93, 5.38, 11.2], [-5.55, 4.52, 11.2], [-1.93, 1.22, 11.2], [-5.55, 2.08, 11.2], [-3.42, 3.3, 12.41], [-4.07, 0.0, 12.41], [-1.07, 3.3, 13.28], [-0.42, 0.0, 13.28], [-4.49, 0.0, 14.5], [-2.99, 3.3, 14.5], [-5.99, 3.3, 14.5], [-1.5, 0.0, 14.5], [-4.92, 2.08, 14.5], [-2.57, 1.22, 14.5], [-4.92, 4.52, 14.5], [-2.57, 5.39, 14.5], [-0.42, 0.0, 15.71], [-1.07, 3.3, 15.71], [-4.07, 0.0, 16.58], [-3.42, 3.3, 16.58], [-1.5, 3.3, 17.8], [-5.99, 0.0, 17.8], [-2.99, 0.0, 17.8], [-4.49, 3.3, 17.8], [-1.92, 5.39, 17.8], [-5.57, 4.52, 17.8], [-1.92, 1.22, 17.8], [-5.57, 2.08, 17.8], [-3.42, 3.3, 19.02], [-4.07, 0.0, 19.02], [-1.07, 3.3, 19.88], [-0.42, 0.0, 19.88], [-4.49, 0.0, 21.07], [-3.0, 3.3, 21.1], [-5.99, 3.31, 21.11], [-1.49, 6.6, 21.12], [-4.92, 2.09, 21.1], [-2.56, 1.22, 21.07], [-4.91, 4.52, 21.09], [-2.56, 5.38, 21.09], [-0.45, 6.59, 22.37], [-1.08, 3.27, 22.35], [-4.01, 0.04, 23.07], [-3.41, 3.31, 23.22], [-1.52, 3.22, 24.46], [-6.02, 0.07, 24.45], [-2.99, 6.55, 24.29], [-4.49, 3.4, 24.44], [-1.91, 5.34, 24.51], [-5.6, 4.58, 24.37], [-1.91, 1.15, 24.51], [-5.51, 2.13, 24.53], [-3.41, 3.37, 25.66], [-4.08, 6.45, 25.46], [-7.23, 3.3, 6.72], [-6.25, 6.6, 6.72], [-10.55, 6.6, 7.94], [-8.91, 3.3, 7.94], [-0.03, 3.3, 7.78], [-7.46, 6.6, 7.78], [-10.87, 2.11, 7.76], [-8.59, 1.19, 7.76], [-10.87, 4.49, 7.76], [-8.59, 5.41, 7.76], [-6.48, 6.6, 9.13], [-7.0, 3.3, 9.13], [-10.08, 6.6, 9.98], [-9.39, 3.3, 9.98], [-7.47, 3.3, 11.19], [-0.02, 6.61, 11.19], [-8.99, 6.6, 11.19], [-10.47, 3.3, 11.19], [-7.92, 5.38, 11.2], [-11.54, 4.52, 11.2], [-7.92, 1.22, 11.2], [-11.54, 2.08, 11.2], [-9.41, 3.3, 12.41], [-10.06, 0.0, 12.41], [-7.06, 3.3, 13.28], [-6.41, 0.0, 13.28], [-10.48, 0.0, 14.5], [-8.98, 3.3, 14.5], [0.0, 3.3, 14.5], [-7.49, 0.0, 14.5], [-10.91, 2.08, 14.5], [-8.56, 1.22, 14.5], [-10.91, 4.52, 14.5], [-8.56, 5.39, 14.5], [-6.41, 0.0, 15.71], [-7.06, 3.3, 15.71], [-10.06, 0.0, 16.58], [-9.41, 3.3, 16.58], [-7.49, 3.3, 17.8], [0.0, 0.0, 17.8], [-8.98, 0.0, 17.8], [-10.48, 3.3, 17.8], [-7.91, 5.39, 17.8], [-11.56, 4.52, 17.8], [-7.91, 1.22, 17.8], [-11.56, 2.08, 17.8], [-9.41, 3.3, 19.02], [-10.06, 0.0, 19.02], [-7.06, 3.3, 19.88], [-6.41, 0.0, 19.88], [-10.5, 6.6, 21.1], [-8.97, 3.31, 21.07], [-0.01, 3.29, 21.11], [-7.48, 0.01, 21.11], [-10.92, 2.07, 21.11], [-8.56, 1.22, 21.11], [-10.93, 4.52, 21.08], [-8.56, 5.4, 21.09], [-6.41, 6.6, 22.34], [-7.05, 3.34, 22.33], [-10.08, 6.53, 23.18], [-9.44, 3.4, 23.08], [-7.54, 3.36, 24.45], [-11.94, 6.51, 24.55], [-8.99, 0.1, 24.35], [-10.5, 3.31, 24.26], [-7.91, 5.5, 24.58], [-11.62, 4.47, 24.37], [-7.93, 1.3, 24.18], [-11.54, 2.05, 24.42], [-9.47, 3.27, 25.49], [-10.01, 0.14, 25.6], [-8.03, 4.59, 45.04], [-0.84, 3.25, 45.13], [-11.52, 0.78, 44.9], [-10.82, 4.42, 44.96], [-6.33, 5.83, 44.73], [-6.71, 2.77, 44.46], [-10.29, 2.29, 43.84], [-4.56, 2.45, 43.93], [-2.3, 2.35, 43.79], [-1.34, 5.18, 44.15], [-11.67, 5.82, 44.12], [-8.61, 1.03, 43.18], [-8.73, 3.81, 43.07], [-5.56, 5.78, 43.2], [-7.59, 2.43, 42.97], [-4.51, 0.54, 42.82], [-4.49, 4.4, 42.85], [-1.58, 2.43, 42.2], [-11.78, 2.51, 42.28], [-11.17, 5.86, 42.39], [-8.79, 5.79, 41.92], [-2.64, 5.73, 42.26], [-6.58, 5.75, 41.75], [-6.76, 2.44, 41.44], [-1.83, 1.02, 41.18], [-1.89, 3.83, 41.18], [-5.43, 4.13, 40.63], [-11.55, 4.16, 40.7], [-11.54, 0.81, 40.66], [-5.44, 0.78, 40.61], [-9.27, 0.55, 40.05], [-9.27, 4.39, 40.05], [-4.03, 5.76, 39.92], [-4.43, 2.48, 39.45], [-8.29, 2.47, 39.32], [-2.22, 2.47, 39.24], [-11.85, 2.46, 39.03], [-11.38, 5.76, 39.03], [-9.6, 5.77, 39.01], [-6.55, 1.07, 38.47], [-6.54, 3.87, 38.48], [-3.33, 5.77, 38.34], [-5.54, 2.47, 38.07], [-2.33, 0.57, 37.94], [-2.34, 4.38, 37.93], [-11.26, 2.47, 37.4], [-9.48, 2.48, 37.37], [-9.01, 5.78, 37.37], [-6.66, 5.77, 37.16], [-0.59, 5.77, 37.09], [-4.45, 5.77, 36.95], [-4.84, 2.48, 36.48], [-11.63, 1.1, 36.34], [-11.62, 3.83, 36.34], [-3.39, 4.12, 35.76], [-9.38, 4.12, 35.76], [-9.38, 0.82, 35.77], [-3.39, 0.82, 35.76], [-7.12, 0.53, 35.19], [-7.14, 4.41, 35.19], [-1.94, 5.77, 35.05], [-2.33, 2.48, 34.58], [-6.19, 2.47, 34.44], [-0.12, 2.47, 34.37], [-9.75, 2.46, 34.16], [-9.28, 5.76, 34.15], [-7.5, 5.77, 34.13], [-4.44, 1.07, 33.59], [-4.43, 3.87, 33.6], [-1.23, 5.77, 33.46], [-3.44, 2.47, 33.19], [-0.23, 0.57, 33.06], [-0.24, 4.38, 33.05], [-9.15, 2.47, 32.52], [-7.38, 2.48, 32.5], [-6.91, 5.78, 32.49], [-4.55, 5.77, 32.28], [-10.47, 5.77, 32.21], [-2.35, 5.77, 32.08], [-2.61, 2.44, 31.66], [-9.57, 1.11, 31.48], [-9.55, 3.84, 31.47], [-1.21, 4.11, 30.88], [-7.26, 4.08, 30.84], [-7.35, 0.78, 30.83], [-1.35, 0.73, 30.73], [-5.1, 0.57, 30.46], [-5.06, 4.45, 30.5], [-0.05, 5.74, 29.81], [-0.24, 2.39, 29.48], [-4.11, 2.55, 29.91], [-10.02, 2.51, 29.63], [-7.82, 2.35, 29.09], [-7.14, 5.71, 29.25], [-5.35, 5.79, 29.36], [-2.48, 1.19, 28.5], [-2.42, 3.92, 28.89], [-11.23, 5.8, 28.23], [-1.48, 2.6, 28.25], [-10.04, 0.51, 28.32], [-10.31, 4.31, 28.03], [-6.89, 2.26, 27.59], [-5.31, 2.68, 28.14], [-4.49, 5.94, 27.93], [-2.59, 5.25, 27.11], [-8.33, 5.55, 27.3], [-0.32, 6.26, 26.78], [-0.94, 3.0, 26.61], [-6.78, 0.74, 26.61], [-7.23, 3.57, 26.47], [-4.12, 1.42, 26.94], [-10.77, 2.06, 26.83]], "largest_force_eV_per_A": 0.012}, "notes_on_the_results": {"warnings": ["In the slab of Ca₂GeO₄, the elements' potentials have shifted from the bulk's by amounts that differ by 0.32 eV, and their mean places its edges.", "Ca₂GeO₄'s bare levels, and so the dipole, are those of its partly filled plane, and may be far from a real surface's. So may the line-up, where the crystals hardly bond.", "The joined cell has rearranged, moving an atom of Ca in Ca₂GeO₄ by 1.5 Å, and another search could end elsewhere.", "Alone, the slab of Ca₂GeO₄ has rearranged, moving an atom of Ca by 2.2 Å. Its bare levels are that slab's, and the work is measured against it."]}, "run_times": ["structure search with the learned potential PET-MAD and D3 (256 atoms): 1,246 s on 16 vCPUs (AMD EPYC).", "r²SCAN+rVV10 potentials and edges of a bulk crystal in our DFT code, 2 runs (12 to 28 atoms): 5 to 8 s each on 16 vCPUs (AMD EPYC).", "HSE06 band edges of a bulk crystal in our DFT code (12 atoms): 9 s on 16 vCPUs (AMD EPYC).", "HSE06 band edges of a bulk crystal in our DFT code (28 atoms): 22 s on 60 vCPUs (AMD EPYC).", "r²SCAN+rVV10 relaxation of a slab in our DFT code, 3 runs (112 to 256 atoms): 155 to 1,344 s each on 16 vCPUs (AMD EPYC, Intel Xeon).", "r²SCAN+rVV10 single point of a slab in our DFT code, 3 runs (112 to 256 atoms): 41 to 255 s each on 16 vCPUs (AMD EPYC)."]}